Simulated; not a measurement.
{"material": "Pm-3m FeCo(110) on R3m MoS₂(0001)", "family": "metals on semiconductors and insulators", "design": {"substrate": "MoS2 R3m", "film": "FeCo", "fit": 1}, "method": "One abrupt interface between two stoichiometric slabs in vacuum, at 0 K, with the film strained to the substrate. Indices are on the axes of each space group's standard setting. Each crystal was relaxed beforehand in r²SCAN+rVV10 in VASP. The learned potential PET-MAD ranked its faces and endings, and with D3 chose the arrangement, and but for magnetic metals and some other magnets set the film's thinning and inner displacements and each slab's far face, which DFT holds as they are. r²SCAN+rVV10 in our DFT code (PAW, 480 eV, dipole correction) relaxed up to 6 Å on each side of the interface, and the same atoms of each slab alone, for up to three pairs of endings. The values are those of the pair with the highest work of separation less the cost of its two cuts, which is the potential's less what the bare slabs gain in DFT. Band edges are those of the unstrained bulk crystals in HSE06, plus any spin–orbit shift from r²SCAN in VASP, lined up by the atoms' potentials in each slab's middle, and followed to the interface along any field there.", "check_against_measurements": {"summary": "The barriers were compared with published measurements on 249 pairs, whatever face was measured and with a pair's two barriers related by its measured gap, and were 0.45 eV off for electrons and 0.53 for holes (root mean square), with the largest misses on wide gaps. Their differences between two substrates under one metal beat predicting none, though for electrons only narrowly without the gaps of over 5 eV, but those between two metals on one substrate didn't: they were 0.44 eV off against 0.38, though 70% of those measured at 0.2 eV or more had the right sign. The works were compared with those of 62 pairs, mostly from liquid drops on ceramics or glass and then raised by 28% (the median by which the solid metals' calculated surface energies exceed their liquids' measured surface tensions), and were 0.76 J/m² too high on average, most of all on nitrides, SiC and diamond, and their differences were worse than predicting none (1.04 against 0.54 J/m²). The dipole is unchecked. Where two metals' barriers were calculated to differ by 0.65 eV or more, the measured difference was typically a third of that, so a ranking of metals is the calculation's, and may not hold in real contacts. The 25 electron barriers that were calculated at 0.6 eV or less, with 1.5 eV or more for holes, were 0.5 eV too low on average. About a fifth of the library was added after this comparison: most of its magnets, ordered alloys and semimetals, every crystal of over 24 atoms, and those with Pr, Nd or a noble gas. Eleven electron barriers with those metals, seven of them Cr's, were then 0.77 eV off, or 0.43 without Cr on BN, which was 2.2 eV too low. Three more were stopped unfinished.", "properties": {"electron barrier": {"bar": "missed, with an error in a change of substrate of 0.63 eV, against a bar of 0.40 and 1.31 for predicting no change", "least_change_taken_as_resolved": "0.65 eV"}, "hole barrier": {"bar": "missed, with an error in a change of substrate of 0.80 eV, against a bar of 0.40 and 1.71 for predicting no change", "least_change_taken_as_resolved": "0.8 eV"}}, "failed": {"a barrier's change between two metals on one substrate": "an error of 0.44 eV, against a bar of 0.40 and 0.38 for predicting no change", "work of separation": "an error in a change of 1.04 J/m², against a bar of 0.45 and 0.54 for predicting no change"}}, "known_limit": "Against measurements of liquid metals on crystals with a gap, this method's works of separation did worse than predicting no change. They are those of ideal, clean faces, and can be many times the measured ones, above all on diamond, SiC and nitrides. Our DFT code often warns that a k-mesh, which is shifted off Γ, lacks the crystal's symmetry. For 107 bulk crystals with that warning, the HSE06 gaps were within 0.1 eV of VASP's. Its effect on the slabs is untested.", "warnings": ["Nothing tests how far the two crystals would react in time, or whether this interface could be grown. Other faces, endings or oxygen contents can give very different values."], "substrate": {"formula": "MoS2", "space_group": "R3m", "lattice_lengths_A": [3.178, 3.178, 18.608], "face": "(0001)", "cells_in_the_ending": 1, "outer_planes_before_relaxing": "S, Mo at 1.6 Å", "on_the_relaxed_bare_face": "each element's outermost atom lies at a depth of 0.0 Å for S and 1.6 Å for Mo", "hse06_gap_eV": 1.41, "r2scan_rvv10_gap_without_spin_orbit_coupling_eV": 1.02, "spin_orbit_coupling_included": true, "bare_ionisation_energy_eV": 5.74, "bare_electron_affinity_eV": 4.33}, "film": {"formula": "FeCo", "space_group": "Pm-3m", "lattice_lengths_A": [2.828, 2.828, 2.828], "face": "(110)", "cells_in_the_ending": 1, "outer_planes_before_relaxing": "FeCo, FeCo at 2.0 Å", "on_the_relaxed_bare_face": "each element's outermost atom lies at a depth of 0.0 Å for Fe and 0.1 Å for Co", "note": "The lattice lengths are the unstrained crystal's, and the bare levels the strained film's.", "bare_work_function_eV": 5.1}, "fit": "4 cells of FeCo(110) on 5 of MoS₂(0001), with [001] along [10-10], in 43.7 Å² and 108 atoms; the film is strained by −0.7% and −2.7% in the plane and +1.9% along its normal", "values": {"electron_barrier_eV": 0.59, "hole_barrier_eV": 0.82, "work_of_separation_J_per_m2": 1.36, "shortest_distance_across_A": 2.23, "interface_dipole_eV": 0.18}, "standard_errors": {}, "definitions": {"electron_barrier_eV": "The substrate's conduction edge less the Fermi level.", "hole_barrier_eV": "The Fermi level less the substrate's valence edge.", "work_of_separation_J_per_m2": "The energy to part the interface into two relaxed slabs, with the film still strained.", "shortest_distance_across_A": "The shortest distance between an atom of the substrate and one of the film.", "interface_dipole_eV": "How far joining raises the film's levels against the substrate's, from where a common vacuum level puts them."}, "search": ["the learned potential PET-MAD, with D3's dispersion, relaxed 32 placings, and has a work of separation of 1.67 J/m² for this one", "MoS₂ ends, before relaxing and in one cell of its face, in S, Mo at 1.6 Å", "FeCo ends, before relaxing and in one cell of its face, in FeCo, FeCo at 2.0 Å", "the potential has no spin, and was given Cr in place of Fe and Ni in place of Co", "in the search, ferromagnetic FeCo kept its bulk's structure throughout"], "other_endings": [], "bonding": "shortest distance across 2.23 Å (Co–S, the film's atom first); contacts within 1.17 times their covalent radii and 0.7 Å of both atoms' shortest: Co–S 9.1 per nm² at 2.23–2.51 Å, Fe–S 9.1 per nm² at 2.33–2.73 Å", "structure": {"cell_A": [[0.0, 5.504, 0.0], [-7.944, -2.752, 0.0], [0.0, 0.0, 48.0]], "symbols": "S Mo S S Mo S S Mo S S Mo S S Mo S S Mo S S Mo S S Mo S S Mo S S Mo S S Mo S S Mo S S Mo S S Mo S S Mo S S Mo S S Mo S S Mo S S Mo S S Mo S Fe Co Fe Co Fe Co Fe Co Fe Co Fe Co Fe Co Fe Co Fe Co Fe Co Fe Co Fe Co Fe Co Fe Co Fe Co Fe Co Fe Co Fe Co Fe Co Fe Co Fe Co Fe Co Fe Co Fe Co", "substrate_atoms": 60, "positions_from_the_learned_potential_A": [[-4.77, 0.93, 7.12], [-4.77, 2.76, 8.67], [-4.77, 0.93, 10.23], [-6.36, 0.0, 13.26], [-6.36, 1.83, 14.81], [-6.36, 0.0, 16.37], [-6.36, 1.83, 19.46], [-4.77, 0.92, 21.02], [-6.36, 1.83, 22.57], [-4.77, 0.89, 25.57], [-4.8, 2.76, 27.09], [-4.77, 0.91, 28.63], [-1.59, 0.93, 7.12], [-1.59, 2.76, 8.67], [-1.59, 0.93, 10.23], [-3.18, 0.0, 13.26], [-3.18, 1.83, 14.81], [-3.18, 0.0, 16.37], [-3.18, 1.83, 19.46], [-1.59, 0.92, 21.02], [-3.18, 1.83, 22.57], [-1.59, 0.89, 25.57], [-1.57, 2.76, 27.09], [-1.59, 0.91, 28.63], [-3.18, 3.68, 7.12], [-3.18, 0.01, 8.67], [-3.18, 3.68, 10.23], [-4.77, 2.75, 13.26], [-4.77, -0.92, 14.81], [-4.77, 2.75, 16.37], [-4.77, -0.92, 19.46], [-3.18, 3.67, 21.02], [-4.77, -0.92, 22.57], [-3.18, 3.64, 25.55], [-3.18, -0.06, 27.11], [-3.18, 3.59, 28.75], [-6.36, -1.83, 7.12], [-6.36, 0.01, 8.67], [-6.36, -1.82, 10.23], [-0.0, 0.0, 13.26], [-0.0, 1.83, 14.81], [-7.94, -2.75, 16.37], [-0.0, 1.83, 19.46], [-6.36, -1.83, 21.02], [-7.94, -0.92, 22.57], [-6.38, -1.85, 25.56], [-6.38, -0.03, 27.11], [-6.36, -1.85, 28.83], [-0.0, 3.68, 7.12], [-0.0, 0.01, 8.67], [-0.0, 3.68, 10.23], [-1.59, 2.75, 13.26], [-1.59, 4.59, 14.81], [-1.59, 2.75, 16.37], [-1.59, 4.59, 19.46], [-0.0, 3.67, 21.02], [-1.59, 4.59, 22.57], [-7.93, 0.91, 25.56], [-7.93, 2.72, 27.11], [-7.94, 0.9, 28.82], [-1.18, 2.38, 40.88], [-3.17, 1.01, 40.88], [-3.17, 2.38, 38.85], [-1.18, 1.01, 38.85], [-1.18, 2.38, 36.81], [-3.17, 1.01, 36.81], [-3.17, 2.38, 34.77], [-1.18, 1.01, 34.77], [-1.18, 2.38, 32.74], [-3.17, 1.01, 32.74], [-3.17, 2.38, 30.7], [-1.18, 1.01, 30.7], [-5.15, -0.37, 40.88], [-7.14, -1.75, 40.88], [-7.14, -0.37, 38.85], [-5.15, -1.75, 38.85], [-5.15, -0.37, 36.81], [-7.14, -1.75, 36.81], [-7.14, -0.37, 34.77], [-5.15, -1.75, 34.77], [-5.15, -0.37, 32.74], [-7.14, -1.75, 32.74], [-7.14, -0.37, 30.7], [-5.15, -1.75, 30.7], [-1.18, -0.37, 40.88], [-3.17, 3.76, 40.88], [-3.17, -0.37, 38.85], [-1.18, 3.76, 38.85], [-1.18, -0.37, 36.81], [-3.17, 3.76, 36.81], [-3.17, -0.37, 34.77], [-1.18, 3.76, 34.77], [-1.18, -0.37, 32.74], [-3.17, 3.76, 32.74], [-3.17, -0.37, 30.7], [-1.18, 3.76, 30.7], [-5.15, 2.38, 40.88], [-7.14, 1.01, 40.88], [-7.14, 2.38, 38.85], [-5.15, 1.01, 38.85], [-5.15, 2.38, 36.81], [-7.14, 1.01, 36.81], [-7.14, 2.38, 34.77], [-5.15, 1.01, 34.77], [-5.15, 2.38, 32.74], [-7.14, 1.01, 32.74], [-7.14, 2.38, 30.7], [-5.15, 1.01, 30.7]], "relaxed_positions_A": [[-4.77, 0.93, 7.12], [-4.77, 2.76, 8.67], [-4.77, 0.93, 10.23], [-6.36, 0.0, 13.26], [-6.36, 1.83, 14.81], [-6.36, 0.0, 16.37], [-6.36, 1.83, 19.46], [-4.77, 0.92, 21.02], [-6.36, 1.83, 22.57], [-4.77, 0.84, 25.66], [-4.78, 2.68, 27.18], [-4.8, 0.9, 28.8], [-1.59, 0.93, 7.12], [-1.59, 2.76, 8.67], [-1.59, 0.93, 10.23], [-3.18, 0.0, 13.26], [-3.18, 1.83, 14.81], [-3.18, 0.0, 16.37], [-3.18, 1.83, 19.46], [-1.59, 0.92, 21.02], [-3.18, 1.83, 22.57], [-1.6, 0.84, 25.65], [-1.59, 2.68, 27.17], [-1.56, 0.9, 28.8], [-3.18, 3.68, 7.12], [-3.18, 0.01, 8.67], [-3.18, 3.68, 10.23], [-4.77, 2.75, 13.26], [-4.77, -0.92, 14.81], [-4.77, 2.75, 16.37], [-4.77, -0.92, 19.46], [-3.18, 3.67, 21.02], [-4.77, -0.92, 22.57], [-3.18, 3.63, 25.65], [-3.18, -0.05, 27.25], [-3.18, 3.55, 28.79], [-6.36, -1.83, 7.12], [-6.36, 0.01, 8.67], [-6.36, -1.82, 10.23], [0.0, 0.0, 13.26], [0.0, 1.83, 14.81], [-7.94, -2.75, 16.37], [0.0, 1.83, 19.46], [-6.36, -1.83, 21.02], [-7.94, -0.92, 22.57], [-6.37, -1.87, 25.66], [-6.36, -0.04, 27.23], [-6.31, -1.9, 28.84], [-0.0, 3.68, 7.12], [-0.0, 0.01, 8.67], [-0.0, 3.68, 10.23], [-1.59, 2.75, 13.26], [-1.59, 4.59, 14.81], [-1.59, 2.75, 16.37], [-1.59, 4.59, 19.46], [0.0, 3.67, 21.02], [-1.59, 4.59, 22.57], [-7.94, 0.87, 25.66], [-7.95, 2.71, 27.21], [-8.01, 0.87, 28.82], [-1.15, 2.53, 41.09], [-3.14, 1.16, 41.09], [-3.14, 2.53, 39.06], [-1.15, 1.16, 39.06], [-1.15, 2.53, 37.02], [-3.14, 1.16, 37.02], [-3.14, 2.53, 35.0], [-1.15, 1.16, 35.0], [-1.16, 2.53, 32.97], [-3.14, 1.16, 32.96], [-3.14, 2.61, 30.92], [-1.18, 1.14, 30.99], [-5.13, -0.22, 41.09], [-7.11, -1.6, 41.09], [-7.11, -0.22, 39.06], [-5.13, -1.6, 39.06], [-5.13, -0.22, 37.02], [-7.11, -1.6, 37.02], [-7.11, -0.22, 35.0], [-5.13, -1.6, 35.0], [-5.13, -0.22, 32.97], [-7.12, -1.59, 32.97], [-7.12, -0.21, 30.92], [-5.15, -1.59, 31.05], [-1.15, -0.22, 41.09], [-3.14, 3.91, 41.09], [-3.14, -0.22, 39.06], [-1.15, 3.91, 39.06], [-1.15, -0.22, 37.02], [-3.14, 3.91, 37.02], [-3.14, -0.22, 35.0], [-1.16, 3.91, 35.0], [-1.15, -0.22, 32.97], [-3.14, 3.92, 32.97], [-3.14, -0.24, 30.91], [-1.13, 3.9, 31.03], [-5.13, 2.53, 41.09], [-7.11, 1.16, 41.09], [-7.11, 2.53, 39.06], [-5.13, 1.16, 39.06], [-5.13, 2.53, 37.02], [-7.11, 1.16, 37.02], [-7.11, 2.53, 35.0], [-5.13, 1.16, 35.0], [-5.12, 2.53, 32.98], [-7.1, 1.16, 32.96], [-7.09, 2.55, 30.92], [-5.1, 1.14, 30.99]], "largest_force_eV_per_A": 0.061}, "run_times": ["structure search with the learned potential PET-MAD and D3 (108 atoms): 94 s on 16 vCPUs (AMD EPYC).", "r²SCAN+rVV10 potentials and edges of a bulk crystal in our DFT code (3 atoms): 9 s on 16 vCPUs (AMD EPYC).", "HSE06 band edges of a bulk crystal in our DFT code (3 atoms): 17 s on 16 vCPUs (AMD EPYC).", "r²SCAN+rVV10 relaxation of a slab in our DFT code, 3 runs (48 to 108 atoms): 41 to 1,726 s each on 16 vCPUs (AMD EPYC, Intel Xeon).", "r²SCAN+rVV10 single point of a slab in our DFT code (108 atoms): 427 s on 60 vCPUs (AMD EPYC).", "r²SCAN+rVV10 single point of a slab in our DFT code, 2 runs (48 to 60 atoms): 46 to 290 s each on 16 vCPUs (AMD EPYC, Intel Xeon)."]}